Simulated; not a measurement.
{"formula": "Ba2Mg3Cd", "space_group": "P6_3/mmc", "property": "Bader charges", "method": {"name": "r²SCAN, with Bader's analysis of the density", "program": "our DFT code", "known_error": "In our tests on over 100 crystals, our DFT code's and VASP's mean charges of an element differed by 0.01 e in the median, and by about 0.3 e at most, in perchlorates, where our DFT code's match a calculation with all the electrons."}, "notes": ["A Bader charge is not an oxidation state: in a salt it's usually smaller, and in an alloy it also counts how the atoms share the space.", "Our own script averages the atoms' charges, and gives any maximum of the density on a bond between two like atoms of a non-metal or metalloid to those atoms.", "Electrons between the atoms, as in an electride, count as an atom's unless the density has a maximum there."], "caution": "The crystal's structure or ground state is in some doubt; see the notes after the results.", "structure": {"cell": {"a": 6.61, "c": 10.232}, "sites": [["Ba", "4f", "1/3", "2/3", 0.0521], ["Mg", "6h", 0.8431, 0.6862, 0.25], ["Cd", "2a", 0, 0, 0]], "relaxed_in": "r²SCAN", "starting_structure": "a guess, made by putting other elements into another crystal's structure, and relaxing or resizing it with learned potentials"}, "values": {"mean_charges_e": {"Ba": 0.95, "Mg": 0.18, "Cd": -2.43}, "mean_basin_volumes_Å3": {"Ba": 33.1, "Mg": 25.3, "Cd": 51.5}}, "ground_state": {"method": "r²SCAN", "program": "our DFT code", "energy_above_hull_meV_per_atom": 0, "magnetic_order": "none"}, "notes_on_the_results": {"notes": ["The remaining notes are on the crystal's structure and ground state.", "Learned potentials relaxed some other structures of this formula and put them higher, and DFT didn't calculate them, so one may still be lower."]}, "run_times": {"this_property": ["Our DFT code, r²SCAN single point with Bader charges (12 atoms, 320 k-points): 44 s on 4 vCPUs (Intel Xeon)."]}}